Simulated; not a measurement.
{"formula": "Ca2HfH8", "space_group": "Imm2", "property": "Bader charges", "method": {"name": "r²SCAN, with Bader's analysis of the density", "program": "our DFT code", "known_error": "In our tests on over 100 crystals, our DFT code's and VASP's mean charges of an element differed by 0.01 e in the median, and by about 0.3 e at most, in perchlorates, where our DFT code's match a calculation with all the electrons."}, "notes": ["Sites are numbered by element in the order of the structure's list, and are given only where an element's atoms differ by 0.05 e or more.", "A Bader charge is not an oxidation state: in a salt it's usually smaller, and in an alloy it also counts how the atoms share the space.", "Our own script averages the atoms' charges, and gives any maximum of the density on a bond between two like atoms of a non-metal or metalloid to those atoms.", "The values leave out spin–orbit coupling.", "The remaining notes are on the crystal's structure and ground state.", "The gap in r²SCAN is typically 20 to 30% too narrow, by our tests."], "values": {"mean_charges_e": {"Ca": 1.49, "Hf": 2.05, "H": -0.63}, "charges_of_unlike_sites_e": {"H1": -0.61, "H2": -0.58, "H3": -0.66}, "mean_basin_volumes_Å3": {"Ca": 12.6, "Hf": 12.5, "H": 8.3}}, "structure": {"cell": {"a": 5.209, "b": 10.381, "c": 3.839}, "sites": [["Ca", "4d", 0, 0.3253, 0], ["Hf", "2a", 0, 0, 0.1294], ["H", "4c", 0.2518, 0, 0.4851], ["H", "4d", 0, 0.1567, 0.4264], ["H", "8e", 0.244, 0.3663, 0.4963]], "relaxed_in": "r²SCAN", "starting_structure": "a guess, made by putting other elements into another crystal's structure, and relaxing or resizing it with learned potentials"}, "ground_state": {"method": "r²SCAN", "program": "our DFT code", "energy_above_hull_meV_per_atom": 0, "magnetic_order": "none"}, "run_times": {"this_property": ["Our DFT code, r²SCAN single point with Bader charges (11 atoms, 360 k-points): 14 s on 4 vCPUs (Intel Xeon)."]}}